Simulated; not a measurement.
{"formula": "Ba3Al4O9", "space_group": "P-1", "property": "elastic stiffness", "method": {"name": "r²SCAN, from the stresses under strains of about 1% with the atoms relaxed, at 0 K", "program": "dft", "known_error": "In our tests of r²SCAN on semiconductors and insulators without moments, the bulk modulus was typically 6% from the measured one (167 crystals), and the shear modulus 4%, mostly too high (57)."}, "notes": ["The constants are the independent ones, in Voigt's notation, with x along a and y in the plane of a and b.", "The first three moduli are a polycrystal's, as Hill's means of Reuss's and Voigt's bounds, and they give the sound speeds and the Debye temperature. The hydrostatic bulk modulus is a single crystal's, in the limit of zero pressure. The minimum conductivity is Cahill's estimate of what vibrations alone would carry in the same solid fully disordered, at high temperature, and isn't the crystal's.", "An elastically stable crystal can still have unstable vibrations.", "The remaining notes are on the crystal's structure and ground state.", "The gap in r²SCAN is typically 20 to 30% too narrow, by our tests."], "structure": {"cell": {"a": 6.934, "b": 8.154, "c": 9.764, "alpha": 85.05, "beta": 73.61, "gamma": 73.7}, "sites": [["Ba", "2i", 0.0485, 0.0545, 0.1945], ["Ba", "2i", 0.1764, 0.5607, 0.1523], ["Ba", "2i", 0.3032, 0.2176, 0.4627], ["Al", "2i", 0.2607, 0.7221, 0.433], ["Al", "2i", 0.3338, 0.5581, 0.7323], ["Al", "2i", 0.414, 0.1848, 0.8057], ["Al", "2i", 0.4339, 0.8225, 0.9112], ["O", "2i", 0.0386, 0.7902, 0.371], ["O", "2i", 0.2044, 0.6995, 0.6196], ["O", "2i", 0.2317, 0.382, 0.7913], ["O", "2i", 0.2809, 0.0292, 0.8796], ["O", "2i", 0.2953, 0.6813, 0.8825], ["O", "2i", 0.3101, 0.2308, 0.1939], ["O", "2i", 0.3985, 0.5183, 0.3546], ["O", "2i", 0.4162, 0.7982, 0.0947], ["O", "2i", 0.4236, 0.8656, 0.3731]], "relaxed_in": "r²SCAN", "starting_structure": "a guess, made by putting other elements into another crystal's structure, and relaxing or resizing it with learned potentials"}, "values": {"bulk_modulus_GPa": 83.9, "shear_modulus_GPa": 32.5, "young_modulus_GPa": 86.4, "poisson_ratio": 0.33, "elastically_stable": true, "elastic_constants_GPa": {"C11": 129, "C12": 55.1, "C13": 69.3, "C22": 140, "C23": 52.5, "C33": 140, "C44": 34.2, "C55": 33.1, "C66": 26.8, "C14": -2.1, "C15": -5.8, "C16": 3.2, "C24": -9.7, "C25": -10.4, "C26": 1.8, "C34": -5.5, "C35": 6.3, "C36": -5.0, "C45": -0.9, "C46": -1.4, "C56": 6.7}, "density_g_per_cm3": 4.34, "hydrostatic_bulk_modulus_GPa": 83.1, "bulk_modulus_bounds_GPa": [83.1, 84.7], "shear_modulus_bounds_GPa": [30.7, 34.3], "universal_anisotropy_index": 0.59, "bulk_over_shear_modulus": 2.58, "young_moduli_along_x_y_z_GPa": [84.7, 106, 90.9], "linear_compressibilities_along_x_y_z_per_TPa": [4.12, 4.52, 3.4], "longitudinal_sound_speed_km_per_s": 5.42, "transverse_sound_speed_km_per_s": 2.74, "mean_sound_speed_km_per_s": 3.07, "debye_temperature_K": 364, "minimum_lattice_thermal_conductivity_W_per_m_K": 0.96}, "ground_state": {"method": "r²SCAN", "program": "dft", "energy_above_hull_meV_per_atom": 0, "magnetic_order": "none"}, "run_times": {"this_property": ["r²SCAN relaxation in a fixed cell for the elastic constants, 13 runs (32 atoms, 48 k-points): from 16 s (3 steps) to 40 s (6 steps) on 16 vCPUs (AMD EPYC), summing to 6.5 min."]}}